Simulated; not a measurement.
{"material": "P4₂/nmc ZrO₂(100) on C2/c Bi₂Se₃O₁₀(100)", "family": "junctions of semiconductors and insulators", "design": {"substrate": "Bi2Se3O10", "film": "ZrO2 P4_2/nmc", "fit": 1}, "method": "One abrupt interface between two stoichiometric slabs in vacuum, at 0 K, with the film strained to the substrate. Indices are on the axes of each space group's standard setting. Each crystal was relaxed beforehand in r²SCAN+rVV10 in VASP. The learned potential PET-MAD ranked its faces and endings, and with D3 chose the arrangement, and but for magnetic metals and some other magnets set the film's thinning and inner displacements and each slab's far face, which DFT holds as they are. r²SCAN+rVV10 in our DFT code (PAW, 480 eV, dipole correction) relaxed up to 6 Å on each side of the interface, and the same atoms of each slab alone, for up to three pairs of endings. The values are those of the pair with the highest work of separation less the cost of its two cuts, which is the potential's less what the bare slabs gain in DFT. Band edges are those of the unstrained bulk crystals in HSE06, plus any spin–orbit shift, lined up by the atoms' potentials in each slab's middle, and followed to the interface along any field there. The spin–orbit shifts of Bi₂Se₃O₁₀ are HSE06's own, on that build. They're how far the whole zone's edges move, against the mean potential, when the coupling is turned on. The spin–orbit shifts of ZrO₂ are from r²SCAN in VASP.", "check_against_measurements": {"summary": "The valence offsets were compared with published measurements on 103 pairs, whatever face was measured, and the conduction offsets on 40, many of them derived from measured gaps. They were 0.91 and 0.93 eV off (root mean square). Half of the valence offsets were within 0.38 eV, but 19 missed by over 1 eV, and the worst by 3.9 eV. Sorted afterwards, those with a face that is said to be made neutral by a partly filled plane, or with a warning of a field, did no better than predicting no change, and those with a gap of over 6 eV were about 1.2 eV off. The work and the dipole are unchecked. About a fifth of the library was added after this comparison: most of its magnets, ordered alloys and semimetals, every crystal of over 24 atoms, and those with Pr, Nd or a noble gas.", "properties": {"valence offset": {"bar": "missed, with a mean error in a change of 0.92 eV, against a bar of 0.35 and 1.76 for predicting no change", "least_change_taken_as_resolved": "0.95 eV"}, "conduction offset": {"bar": "missed, with a mean error in a change of 0.70 eV, against a bar of 0.35 and 1.42 for predicting no change", "least_change_taken_as_resolved": "0.95 eV"}}}, "known_limit": "Our DFT code often warns that a k-mesh, which is shifted off Γ, lacks the crystal's symmetry. For 107 bulk crystals with that warning, the HSE06 gaps were within 0.1 eV of VASP's. Its effect on the slabs is untested.", "warnings": ["Only those faces of Bi₂Se₃O₁₀ that have small cells were tried, so it may have one of lower energy.", "Nothing tests how far the two crystals would react in time, or whether this interface could be grown. Other faces, endings or oxygen contents can give very different values."], "caution": "Some of these results are doubtful; see the notes after them.", "substrate": {"formula": "Bi2Se3O10", "space_group": "C2/c", "lattice_lengths_A": [15.754, 7.417, 8.029], "face": "(100)", "cells_in_the_ending": 1, "outer_planes_before_relaxing": "O, SeO at 1.2 Å, O at 1.6 Å, O at 2.7 Å (the cut goes through a plane of Se₂O₄, and leaves it partly filled, with SeO₂)", "on_the_relaxed_bare_face": "each element's outermost atom lies at a depth of 0.0 Å for O, 0.7 Å for Se and 3.1 Å for Bi", "hse06_gap_eV": 4.45, "r2scan_rvv10_gap_without_spin_orbit_coupling_eV": 3.95, "spin_orbit_coupling_included": true, "bare_ionisation_energy_eV": 9.11, "bare_electron_affinity_eV": 4.66}, "film": {"formula": "ZrO2", "space_group": "P4_2/nmc", "lattice_lengths_A": [3.596, 3.596, 5.201], "face": "(100)", "cells_in_the_ending": 1, "outer_planes_before_relaxing": "ZrO₂, ZrO₂ at 1.8 Å", "on_the_relaxed_bare_face": "each element's outermost atom lies at a depth of 0.0 Å for O and 0.3 Å for Zr", "note": "The lattice lengths are the unstrained crystal's, and the bare levels the strained film's.", "hse06_gap_eV": 5.69, "r2scan_rvv10_gap_without_spin_orbit_coupling_eV": 4.58, "spin_orbit_coupling_included": true, "bare_ionisation_energy_eV": 7.04, "bare_electron_affinity_eV": 1.35}, "fit": "6 cells of ZrO₂(100) on 2 of Bi₂Se₃O₁₀(100), with [010] along [010], in 119.1 Å² and 378 atoms; the film is strained by +3.1% and +2.9% in the plane and −1.9% along its normal", "values": {"valence_offset_eV": 0.47, "conduction_offset_eV": 1.72, "work_of_separation_J_per_m2": 1.0, "shortest_distance_across_A": 1.74, "interface_dipole_eV": -1.59, "alignment": "staggered (type II), with the lower conduction edge in Bi₂Se₃O₁₀ and the higher valence edge in ZrO₂"}, "standard_errors": {}, "definitions": {"valence_offset_eV": "The film's valence edge less the substrate's.", "conduction_offset_eV": "The film's conduction edge less the substrate's.", "work_of_separation_J_per_m2": "The energy to part the interface into two relaxed slabs, with the film still strained.", "shortest_distance_across_A": "The shortest distance between an atom of the substrate and one of the film.", "interface_dipole_eV": "How far joining raises the film's levels against the substrate's, from where a common vacuum level puts them."}, "search": ["the learned potential PET-MAD, with D3's dispersion, relaxed 32 placings, and has a work of separation of 1.03 J/m² for this one", "Bi₂Se₃O₁₀ ends, before relaxing and in one cell of its face, in O, SeO at 1.2 Å, O at 1.6 Å, O at 2.7 Å (the cut goes through a plane of Se₂O₄, and leaves it partly filled, with SeO₂)", "ZrO₂ ends, before relaxing and in one cell of its face, in ZrO₂, ZrO₂ at 1.8 Å"], "other_endings": [], "bonding": "shortest distance across 1.74 Å (O–Se, the film's atom first); contacts within 1.17 times their covalent radii and 0.7 Å of both atoms' shortest: O–Se 1.7 per nm² at 1.74–1.79 Å, Zr–O 4.2 per nm² at 2.13–2.30 Å", "structure": {"cell_A": [[7.417, 0.0, 0.0], [0.0, 16.057, 0.0], [0.0, 0.0, 56.0]], "symbols": "O O Se O O Se Se O O Bi Bi O O O O O O O O Bi Bi O O Se Se O O O O Se Se O O O O Se Se O O Bi Bi O O O O O O O O Bi Bi O O Se Se O O O O Se Se O O O O Se Se O O Bi Bi O O O O O O O O Bi Bi O O Se Se O O Se O O O O Se O O Se Se O O Bi Bi O O O O O O O O Bi Bi O O Se Se O O O O Se Se O O O O Se Se O O Bi Bi O O O O O O O O Bi Bi O O Se Se O O O O Se Se O O O O Se Se O O Bi Bi O O O O O O O O Bi Bi O O Se Se O O Se O O Zr O O Zr O O Zr O O Zr O O Zr O O Zr O O Zr O O Zr O O Zr O O Zr O O Zr O O Zr O O Zr O O Zr O O Zr O O Zr O O Zr O O Zr O O Zr O O Zr O O Zr O O Zr O O Zr O O Zr O O Zr O O Zr O O Zr O O Zr O O Zr O O Zr O O Zr O O Zr O O Zr O O Zr O O Zr O O Zr O O Zr O O Zr O O Zr O O Zr O O Zr O O Zr O O Zr O O Zr O O Zr O O Zr O O Zr O O Zr O O Zr O O Zr O O Zr O O Zr O O Zr O O Zr O O Zr O O Zr O O Zr O O Zr O O Zr O O Zr O O Zr O O Zr O O Zr O O Zr O O Zr O O Zr O O", "substrate_atoms": 180, "positions_from_the_learned_potential_A": [[2.73, 4.58, 7.1], [4.83, 6.29, 7.62], [4.05, 4.92, 7.96], [5.05, 3.59, 8.17], [3.58, 4.99, 9.63], [0.42, 3.93, 9.51], [6.62, 7.86, 9.55], [0.79, 5.57, 9.77], [6.05, 1.4, 9.39], [2.53, 6.81, 10.45], [4.64, 2.9, 10.35], [1.56, 3.02, 10.39], [5.45, 7.11, 10.56], [0.48, 8.06, 10.76], [6.56, 3.88, 10.72], [2.88, 0.78, 12.02], [4.52, 4.75, 12.2], [2.05, 5.73, 12.24], [5.4, 1.63, 12.27], [0.95, 1.98, 12.34], [6.29, 6.1, 12.4], [2.7, 3.25, 13.02], [4.59, 7.27, 13.21], [3.15, 4.85, 13.26], [4.2, 0.91, 13.21], [0.09, 3.87, 13.68], [7.33, 7.89, 13.68], [1.73, 1.31, 14.79], [5.69, 5.33, 14.79], [0.84, 7.97, 15.05], [6.58, 3.96, 15.05], [5.69, 2.59, 15.31], [1.73, 6.6, 15.31], [7.33, 0.03, 16.42], [0.09, 4.04, 16.42], [4.26, 6.97, 16.84], [3.15, 2.96, 16.84], [4.65, 0.6, 16.89], [2.77, 4.62, 16.89], [6.34, 1.84, 17.7], [1.08, 5.86, 17.7], [5.46, 6.21, 17.8], [1.96, 2.2, 17.8], [4.43, 3.03, 18.05], [2.98, 7.05, 18.05], [6.69, 3.91, 19.31], [0.73, 7.92, 19.31], [5.66, 0.73, 19.57], [1.75, 4.74, 19.57], [4.79, 5.1, 19.66], [2.63, 1.08, 19.66], [6.48, 6.34, 20.47], [0.94, 2.32, 20.47], [6.86, 8.0, 20.53], [0.55, 3.98, 20.53], [3.8, 6.91, 20.94], [3.62, 2.9, 20.94], [5.43, 4.35, 22.06], [1.98, 0.34, 22.06], [4.54, 2.98, 22.32], [2.87, 7.0, 22.32], [1.98, 5.63, 22.57], [5.43, 1.61, 22.57], [3.62, 3.07, 23.69], [3.8, 7.08, 23.69], [0.57, 2.1, 24.01], [6.95, 6.1, 24.14], [1.03, 3.69, 24.39], [6.59, 7.76, 24.29], [2.79, 4.95, 24.97], [4.84, 0.77, 24.92], [1.61, 1.16, 24.99], [5.75, 5.32, 25.04], [0.86, 6.1, 25.33], [6.58, 2.26, 25.02], [3.17, 6.77, 27.31], [4.61, 3.37, 26.66], [2.11, 3.86, 26.95], [5.57, 7.78, 26.89], [1.25, 0.13, 26.86], [6.76, 3.93, 26.73], [3.11, 1.4, 27.24], [5.25, 6.24, 29.03], [3.34, 3.0, 27.78], [4.46, 7.52, 28.19], [7.28, 1.88, 27.44], [6.68, 3.57, 29.1], [7.12, 1.97, 29.24], [5.77, 0.96, 29.29], [1.24, 1.22, 29.31], [2.73, 12.61, 7.1], [4.83, 14.32, 7.62], [4.05, 12.95, 7.96], [5.05, 11.62, 8.17], [3.58, 13.02, 9.63], [0.42, 11.96, 9.51], [6.62, 15.88, 9.55], [0.79, 13.6, 9.77], [6.05, 9.43, 9.39], [2.53, 14.84, 10.45], [4.64, 10.93, 10.35], [1.56, 11.05, 10.39], [5.45, 15.14, 10.56], [0.48, 0.03, 10.76], [6.56, 11.91, 10.72], [2.88, 8.81, 12.02], [4.52, 12.78, 12.2], [2.05, 13.76, 12.24], [5.4, 9.66, 12.27], [0.95, 10.01, 12.34], [6.29, 14.13, 12.4], [2.7, 11.28, 13.02], [4.59, 15.3, 13.21], [3.15, 12.88, 13.26], [4.2, 8.94, 13.21], [0.09, 11.9, 13.68], [7.33, 15.91, 13.68], [1.73, 9.34, 14.79], [5.69, 13.36, 14.79], [0.84, 16.0, 15.05], [6.58, 11.99, 15.05], [5.69, 10.62, 15.31], [1.73, 14.63, 15.31], [7.33, 8.06, 16.42], [0.09, 12.07, 16.42], [4.26, 15.0, 16.84], [3.15, 10.99, 16.84], [4.65, 8.63, 16.89], [2.77, 12.65, 16.89], [6.34, 9.87, 17.7], [1.08, 13.89, 17.7], [5.46, 14.24, 17.8], [1.96, 10.23, 17.8], [4.43, 11.06, 18.05], [2.98, 15.08, 18.05], [6.69, 11.94, 19.31], [0.73, 15.95, 19.31], [5.66, 8.76, 19.57], [1.75, 12.77, 19.57], [4.79, 13.13, 19.66], [2.63, 9.11, 19.66], [6.48, 14.37, 20.47], [0.94, 10.35, 20.47], [6.86, 16.02, 20.53], [0.55, 12.01, 20.53], [3.8, 14.94, 20.94], [3.62, 10.93, 20.94], [5.43, 12.38, 22.06], [1.98, 8.37, 22.06], [4.54, 11.01, 22.32], [2.87, 15.03, 22.32], [1.98, 13.66, 22.57], [5.43, 9.64, 22.57], [3.62, 11.1, 23.69], [3.8, 15.11, 23.69], [0.57, 10.15, 24.07], [6.96, 14.07, 24.11], [0.97, 11.79, 24.34], [6.53, 15.73, 24.1], [2.76, 12.97, 24.95], [4.85, 8.91, 25.01], [1.64, 9.33, 25.09], [5.75, 13.32, 25.03], [0.83, 14.22, 25.33], [6.57, 10.3, 25.12], [3.22, 14.88, 26.57], [4.56, 11.11, 26.54], [2.14, 12.02, 26.93], [5.69, 15.7, 26.71], [1.11, 8.17, 27.01], [6.51, 12.06, 26.85], [2.86, 9.49, 27.46], [5.04, 13.47, 27.98], [3.29, 11.1, 27.78], [4.5, 15.05, 27.77], [7.34, 9.99, 27.6], [6.05, 11.12, 29.25], [7.39, 9.98, 29.37], [0.62, 8.4, 29.28], [1.31, 10.99, 29.55], [5.45, 11.92, 48.57], [7.31, 13.03, 48.9], [7.31, 10.56, 48.86], [7.31, 14.53, 47.38], [5.45, 13.34, 47.12], [5.46, 10.6, 47.07], [5.44, 11.46, 45.17], [7.3, 12.33, 45.15], [7.32, 9.68, 45.33], [7.31, 14.0, 43.53], [5.45, 13.03, 43.53], [5.45, 10.34, 43.53], [5.45, 11.38, 41.77], [7.3, 12.35, 41.77], [7.3, 9.68, 41.77], [7.31, 14.0, 40.0], [5.45, 13.03, 40.0], [5.45, 10.34, 40.0], [5.45, 11.38, 38.24], [7.3, 12.35, 38.24], [7.3, 9.68, 38.24], [7.31, 14.0, 36.48], [5.45, 13.03, 36.47], [5.45, 10.34, 36.47], [5.5, 11.46, 34.77], [7.34, 12.39, 34.77], [7.34, 9.68, 34.73], [7.38, 14.11, 32.82], [5.45, 13.11, 32.97], [5.52, 10.38, 33.01], [5.45, 11.62, 31.37], [7.39, 12.45, 31.43], [6.87, 9.77, 31.04], [5.45, 6.57, 48.57], [7.31, 7.68, 48.9], [7.31, 5.21, 48.86], [7.31, 9.18, 47.38], [5.45, 7.99, 47.12], [5.46, 5.24, 47.07], [5.44, 6.1, 45.17], [7.3, 6.98, 45.15], [7.32, 4.33, 45.33], [7.31, 8.65, 43.53], [5.45, 7.68, 43.53], [5.45, 4.99, 43.53], [5.45, 6.03, 41.77], [7.3, 7.0, 41.77], [7.3, 4.33, 41.77], [7.31, 8.65, 40.0], [5.45, 7.68, 40.0], [5.45, 4.99, 40.0], [5.45, 6.03, 38.24], [7.3, 7.0, 38.24], [7.3, 4.33, 38.24], [7.31, 8.65, 36.48], [5.45, 7.68, 36.47], [5.45, 4.99, 36.47], [5.29, 5.97, 34.71], [7.17, 7.08, 34.65], [7.33, 4.42, 34.68], [7.07, 8.63, 32.93], [5.17, 7.74, 32.95], [5.41, 5.03, 32.79], [5.09, 6.34, 31.22], [7.11, 7.04, 31.48], [0.43, 4.56, 31.34], [5.45, 1.22, 48.57], [7.31, 2.32, 48.9], [7.31, 15.92, 48.86], [7.31, 3.82, 47.38], [5.45, 2.63, 47.12], [5.46, 15.95, 47.07], [5.44, 0.75, 45.17], [7.3, 1.63, 45.15], [7.32, 15.04, 45.33], [7.31, 3.3, 43.53], [5.45, 2.32, 43.53], [5.45, 15.7, 43.53], [5.45, 0.68, 41.77], [7.3, 1.65, 41.77], [7.3, 15.04, 41.77], [7.31, 3.3, 40.0], [5.45, 2.32, 40.0], [5.45, 15.7, 40.0], [5.45, 0.68, 38.24], [7.3, 1.65, 38.24], [7.3, 15.04, 38.24], [7.31, 3.3, 36.48], [5.45, 2.32, 36.47], [5.45, 15.7, 36.47], [5.36, 0.66, 34.76], [7.22, 1.73, 34.75], [7.33, 15.08, 34.69], [7.23, 3.47, 32.84], [5.36, 2.41, 32.87], [5.42, 15.77, 32.86], [5.1, 0.99, 31.33], [7.14, 1.96, 31.07], [0.28, 15.38, 31.35], [1.74, 11.92, 48.57], [3.6, 13.03, 48.9], [3.61, 10.56, 48.86], [3.6, 14.53, 47.38], [1.74, 13.34, 47.12], [1.75, 10.6, 47.07], [1.73, 11.46, 45.17], [3.59, 12.33, 45.15], [3.61, 9.68, 45.33], [3.6, 14.0, 43.53], [1.74, 13.03, 43.53], [1.74, 10.34, 43.53], [1.74, 11.38, 41.77], [3.6, 12.35, 41.77], [3.6, 9.68, 41.77], [3.6, 14.0, 40.0], [1.74, 13.03, 40.0], [1.74, 10.34, 40.0], [1.74, 11.38, 38.24], [3.6, 12.35, 38.24], [3.6, 9.68, 38.24], [3.6, 14.0, 36.48], [1.74, 13.03, 36.47], [1.74, 10.34, 36.47], [1.77, 11.38, 34.76], [3.61, 12.23, 34.89], [3.48, 9.6, 34.67], [3.69, 14.34, 32.73], [1.9, 13.17, 32.99], [1.7, 10.44, 32.87], [2.01, 11.77, 31.4], [3.73, 12.87, 31.12], [3.65, 10.34, 31.21], [1.74, 6.57, 48.57], [3.6, 7.68, 48.9], [3.61, 5.21, 48.86], [3.6, 9.18, 47.38], [1.74, 7.99, 47.12], [1.75, 5.24, 47.07], [1.73, 6.1, 45.17], [3.59, 6.98, 45.15], [3.61, 4.33, 45.33], [3.6, 8.65, 43.53], [1.74, 7.68, 43.53], [1.74, 4.99, 43.53], [1.74, 6.03, 41.77], [3.6, 7.0, 41.77], [3.6, 4.33, 41.77], [3.6, 8.65, 40.0], [1.74, 7.68, 40.0], [1.74, 4.99, 40.0], [1.74, 6.03, 38.24], [3.6, 7.0, 38.24], [3.6, 4.33, 38.24], [3.6, 8.65, 36.48], [1.74, 7.68, 36.47], [1.74, 4.99, 36.47], [1.6, 6.17, 34.83], [3.53, 6.88, 34.96], [3.87, 4.19, 34.68], [3.43, 8.98, 32.69], [1.65, 7.78, 32.99], [2.06, 5.16, 33.16], [1.63, 6.21, 31.49], [3.4, 7.47, 31.11], [3.48, 4.93, 31.08], [1.74, 1.22, 48.57], [3.6, 2.32, 48.9], [3.61, 15.92, 48.86], [3.6, 3.82, 47.38], [1.74, 2.63, 47.12], [1.75, 15.95, 47.07], [1.73, 0.75, 45.17], [3.59, 1.63, 45.15], [3.61, 15.04, 45.33], [3.6, 3.3, 43.53], [1.74, 2.32, 43.53], [1.74, 15.7, 43.53], [1.74, 0.68, 41.77], [3.6, 1.65, 41.77], [3.6, 15.04, 41.77], [3.6, 3.3, 40.0], [1.74, 2.32, 40.0], [1.74, 15.7, 40.0], [1.74, 0.68, 38.24], [3.6, 1.65, 38.24], [3.6, 15.04, 38.24], [3.6, 3.3, 36.48], [1.74, 2.32, 36.47], [1.74, 15.7, 36.47], [1.62, 0.79, 34.81], [3.55, 1.54, 34.88], [3.88, 14.9, 34.71], [3.55, 3.65, 32.66], [1.64, 2.37, 32.94], [2.04, 15.78, 33.15], [1.75, 0.8, 31.45], [3.46, 2.13, 31.15], [3.51, 15.66, 31.08]], "relaxed_positions_A": [[2.73, 4.58, 7.1], [4.83, 6.29, 7.62], [4.05, 4.92, 7.96], [5.05, 3.59, 8.17], [3.58, 4.99, 9.63], [0.42, 3.93, 9.51], [6.62, 7.86, 9.55], [0.79, 5.57, 9.77], [6.05, 1.4, 9.39], [2.53, 6.81, 10.45], [4.64, 2.9, 10.35], [1.56, 3.02, 10.39], [5.45, 7.11, 10.56], [0.48, 8.06, 10.76], [6.56, 3.88, 10.72], [2.88, 0.78, 12.02], [4.52, 4.75, 12.2], [2.05, 5.73, 12.24], [5.4, 1.63, 12.27], [0.95, 1.98, 12.34], [6.29, 6.1, 12.4], [2.7, 3.25, 13.02], [4.59, 7.27, 13.21], [3.15, 4.85, 13.26], [4.2, 0.91, 13.21], [0.09, 3.87, 13.68], [7.33, 7.89, 13.68], [1.73, 1.31, 14.79], [5.69, 5.33, 14.79], [0.84, 7.97, 15.05], [6.58, 3.96, 15.05], [5.69, 2.59, 15.31], [1.73, 6.6, 15.31], [7.33, 0.03, 16.42], [0.09, 4.04, 16.42], [4.26, 6.97, 16.84], [3.15, 2.96, 16.84], [4.65, 0.6, 16.89], [2.77, 4.62, 16.89], [6.34, 1.84, 17.7], [1.08, 5.86, 17.7], [5.46, 6.21, 17.8], [1.96, 2.2, 17.8], [4.43, 3.03, 18.05], [2.98, 7.05, 18.05], [6.69, 3.91, 19.31], [0.73, 7.92, 19.31], [5.66, 0.73, 19.57], [1.75, 4.74, 19.57], [4.79, 5.1, 19.66], [2.63, 1.08, 19.66], [6.48, 6.34, 20.47], [0.94, 2.32, 20.47], [6.86, 8.0, 20.53], [0.55, 3.98, 20.53], [3.8, 6.91, 20.94], [3.62, 2.9, 20.94], [5.43, 4.35, 22.06], [1.98, 0.34, 22.06], [4.54, 2.98, 22.32], [2.87, 7.0, 22.32], [1.98, 5.63, 22.57], [5.43, 1.61, 22.57], [3.62, 3.07, 23.69], [3.8, 7.08, 23.69], [0.57, 2.1, 24.03], [6.95, 6.1, 24.14], [1.03, 3.69, 24.39], [6.58, 7.76, 24.25], [2.79, 4.94, 25.01], [4.86, 0.75, 24.96], [1.6, 1.16, 25.02], [5.75, 5.34, 25.04], [0.86, 6.11, 25.33], [6.56, 2.27, 25.02], [3.21, 6.76, 27.28], [4.6, 3.43, 26.67], [2.11, 3.86, 26.99], [5.61, 7.78, 26.88], [1.27, 0.17, 26.92], [6.77, 3.94, 26.76], [3.15, 1.42, 27.25], [5.27, 6.23, 29.02], [3.36, 3.03, 27.8], [4.48, 7.5, 28.18], [7.27, 1.88, 27.44], [6.65, 3.57, 29.07], [7.11, 1.98, 29.24], [5.77, 0.96, 29.29], [1.25, 1.23, 29.29], [2.73, 12.61, 7.1], [4.83, 14.32, 7.62], [4.05, 12.95, 7.96], [5.05, 11.62, 8.17], [3.58, 13.02, 9.63], [0.42, 11.96, 9.51], [6.62, 15.88, 9.55], [0.79, 13.6, 9.77], [6.05, 9.43, 9.39], [2.53, 14.84, 10.45], [4.64, 10.93, 10.35], [1.56, 11.05, 10.39], [5.45, 15.14, 10.56], [0.48, 0.03, 10.76], [6.56, 11.91, 10.72], [2.88, 8.81, 12.02], [4.52, 12.78, 12.2], [2.05, 13.76, 12.24], [5.4, 9.66, 12.27], [0.95, 10.01, 12.34], [6.29, 14.13, 12.4], [2.7, 11.28, 13.02], [4.59, 15.3, 13.21], [3.15, 12.88, 13.26], [4.2, 8.94, 13.21], [0.09, 11.9, 13.68], [7.33, 15.91, 13.68], [1.73, 9.34, 14.79], [5.69, 13.36, 14.79], [0.84, 16.0, 15.05], [6.58, 11.99, 15.05], [5.69, 10.62, 15.31], [1.73, 14.63, 15.31], [7.33, 8.06, 16.42], [0.09, 12.07, 16.42], [4.26, 15.0, 16.84], [3.15, 10.99, 16.84], [4.65, 8.63, 16.89], [2.77, 12.65, 16.89], [6.34, 9.87, 17.7], [1.08, 13.89, 17.7], [5.46, 14.24, 17.8], [1.96, 10.23, 17.8], [4.43, 11.06, 18.05], [2.98, 15.08, 18.05], [6.69, 11.94, 19.31], [0.73, 15.95, 19.31], [5.66, 8.76, 19.57], [1.75, 12.77, 19.57], [4.79, 13.13, 19.66], [2.63, 9.11, 19.66], [6.48, 14.37, 20.47], [0.94, 10.35, 20.47], [6.86, 16.02, 20.53], [0.55, 12.01, 20.53], [3.8, 14.94, 20.94], [3.62, 10.93, 20.94], [5.43, 12.38, 22.06], [1.98, 8.37, 22.06], [4.54, 11.01, 22.32], [2.87, 15.03, 22.32], [1.98, 13.66, 22.57], [5.43, 9.64, 22.57], [3.62, 11.1, 23.69], [3.8, 15.11, 23.69], [0.56, 10.16, 24.07], [6.96, 14.06, 24.13], [0.96, 11.8, 24.33], [6.53, 15.73, 24.08], [2.74, 12.97, 24.99], [4.87, 8.9, 25.03], [1.63, 9.33, 25.07], [5.75, 13.33, 25.05], [0.83, 14.23, 25.34], [6.56, 10.31, 25.11], [3.25, 14.89, 26.57], [4.55, 11.11, 26.55], [2.15, 12.03, 26.95], [5.71, 15.69, 26.73], [1.11, 8.19, 27.02], [6.5, 12.05, 26.9], [2.88, 9.48, 27.46], [5.04, 13.47, 28.01], [3.29, 11.09, 27.8], [4.52, 15.05, 27.78], [7.36, 10.0, 27.58], [6.05, 11.15, 29.22], [7.39, 9.99, 29.37], [0.61, 8.41, 29.26], [1.33, 10.98, 29.54], [5.44, 11.91, 48.57], [7.3, 13.01, 48.9], [7.3, 10.55, 48.86], [7.3, 14.51, 47.38], [5.44, 13.32, 47.12], [5.45, 10.58, 47.07], [5.43, 11.44, 45.17], [7.29, 12.32, 45.15], [7.31, 9.67, 45.33], [7.3, 13.99, 43.53], [5.44, 13.01, 43.53], [5.44, 10.33, 43.53], [5.44, 11.37, 41.77], [7.3, 12.34, 41.77], [7.29, 9.67, 41.77], [7.3, 13.99, 40.0], [5.44, 13.01, 40.0], [5.44, 10.33, 40.0], [5.44, 11.37, 38.24], [7.3, 12.34, 38.24], [7.29, 9.67, 38.24], [7.3, 13.99, 36.48], [5.44, 13.01, 36.47], [5.44, 10.33, 36.47], [5.49, 11.45, 34.78], [7.33, 12.37, 34.76], [7.35, 9.68, 34.73], [7.37, 14.14, 32.81], [5.45, 13.1, 32.97], [5.55, 10.38, 33.0], [5.44, 11.63, 31.38], [7.38, 12.48, 31.41], [6.84, 9.79, 31.01], [5.44, 6.56, 48.57], [7.3, 7.66, 48.9], [7.3, 5.2, 48.86], [7.3, 9.16, 47.38], [5.44, 7.97, 47.12], [5.45, 5.23, 47.07], [5.43, 6.09, 45.17], [7.29, 6.97, 45.15], [7.31, 4.32, 45.33], [7.3, 8.64, 43.53], [5.44, 7.66, 43.53], [5.44, 4.98, 43.53], [5.44, 6.01, 41.77], [7.3, 6.99, 41.77], [7.29, 4.32, 41.77], [7.3, 8.64, 40.0], [5.44, 7.66, 40.0], [5.44, 4.98, 40.0], [5.44, 6.01, 38.24], [7.3, 6.99, 38.24], [7.29, 4.32, 38.24], [7.3, 8.64, 36.48], [5.44, 7.66, 36.47], [5.44, 4.98, 36.47], [5.31, 5.97, 34.73], [7.18, 7.08, 34.64], [7.29, 4.41, 34.69], [7.09, 8.64, 32.95], [5.18, 7.74, 32.94], [5.44, 5.03, 32.8], [5.12, 6.34, 31.25], [7.13, 7.07, 31.47], [0.39, 4.6, 31.26], [5.44, 1.2, 48.57], [7.3, 2.31, 48.9], [7.3, 15.9, 48.86], [7.3, 3.81, 47.38], [5.44, 2.62, 47.12], [5.45, 15.93, 47.07], [5.43, 0.74, 45.17], [7.29, 1.61, 45.15], [7.31, 15.02, 45.33], [7.3, 3.28, 43.53], [5.44, 2.31, 43.53], [5.44, 15.68, 43.53], [5.44, 0.66, 41.77], [7.3, 1.63, 41.77], [7.29, 15.02, 41.77], [7.3, 3.28, 40.0], [5.44, 2.31, 40.0], [5.44, 15.68, 40.0], [5.44, 0.66, 38.24], [7.3, 1.63, 38.24], [7.29, 15.02, 38.24], [7.3, 3.28, 36.48], [5.44, 2.31, 36.47], [5.44, 15.68, 36.47], [5.38, 0.67, 34.77], [7.23, 1.7, 34.77], [7.3, 15.07, 34.69], [7.26, 3.54, 32.82], [5.4, 2.41, 32.87], [5.42, 15.75, 32.87], [5.12, 0.98, 31.35], [7.15, 1.99, 31.04], [0.24, 15.41, 31.32], [1.73, 11.91, 48.57], [3.59, 13.01, 48.9], [3.6, 10.55, 48.86], [3.59, 14.51, 47.38], [1.73, 13.32, 47.12], [1.74, 10.58, 47.07], [1.72, 11.44, 45.17], [3.58, 12.32, 45.15], [3.6, 9.67, 45.33], [3.59, 13.99, 43.53], [1.73, 13.01, 43.53], [1.73, 10.33, 43.53], [1.73, 11.37, 41.77], [3.59, 12.34, 41.77], [3.59, 9.67, 41.77], [3.59, 13.99, 40.0], [1.73, 13.01, 40.0], [1.73, 10.33, 40.0], [1.73, 11.37, 38.24], [3.59, 12.34, 38.24], [3.59, 9.67, 38.24], [3.59, 13.99, 36.48], [1.73, 13.01, 36.47], [1.73, 10.33, 36.47], [1.75, 11.37, 34.76], [3.6, 12.23, 34.85], [3.48, 9.6, 34.65], [3.68, 14.33, 32.75], [1.88, 13.16, 32.99], [1.65, 10.41, 32.86], [1.99, 11.77, 31.41], [3.71, 12.87, 31.11], [3.65, 10.35, 31.23], [1.73, 6.56, 48.57], [3.59, 7.66, 48.9], [3.6, 5.2, 48.86], [3.59, 9.16, 47.38], [1.73, 7.97, 47.12], [1.74, 5.23, 47.07], [1.72, 6.09, 45.17], [3.58, 6.97, 45.15], [3.6, 4.32, 45.33], [3.59, 8.64, 43.53], [1.73, 7.66, 43.53], [1.73, 4.98, 43.53], [1.73, 6.01, 41.77], [3.59, 6.99, 41.77], [3.59, 4.32, 41.77], [3.59, 8.64, 40.0], [1.73, 7.66, 40.0], [1.73, 4.98, 40.0], [1.73, 6.01, 38.24], [3.59, 6.99, 38.24], [3.59, 4.32, 38.24], [3.59, 8.64, 36.48], [1.73, 7.66, 36.47], [1.73, 4.98, 36.47], [1.61, 6.15, 34.84], [3.53, 6.87, 34.92], [3.84, 4.21, 34.68], [3.44, 8.96, 32.69], [1.67, 7.76, 32.99], [1.95, 5.09, 33.15], [1.63, 6.21, 31.49], [3.41, 7.47, 31.09], [3.49, 4.93, 31.13], [1.73, 1.2, 48.57], [3.59, 2.31, 48.9], [3.6, 15.9, 48.86], [3.59, 3.81, 47.38], [1.73, 2.62, 47.12], [1.74, 15.93, 47.07], [1.72, 0.74, 45.17], [3.58, 1.61, 45.15], [3.6, 15.02, 45.33], [3.59, 3.28, 43.53], [1.73, 2.31, 43.53], [1.73, 15.68, 43.53], [1.73, 0.66, 41.77], [3.59, 1.63, 41.77], [3.59, 15.02, 41.77], [3.59, 3.28, 40.0], [1.73, 2.31, 40.0], [1.73, 15.68, 40.0], [1.73, 0.66, 38.24], [3.59, 1.63, 38.24], [3.59, 15.02, 38.24], [3.59, 3.28, 36.48], [1.73, 2.31, 36.47], [1.73, 15.68, 36.47], [1.63, 0.77, 34.81], [3.55, 1.55, 34.84], [3.84, 14.92, 34.71], [3.55, 3.63, 32.69], [1.63, 2.36, 32.92], [1.99, 15.75, 33.13], [1.76, 0.79, 31.45], [3.48, 2.13, 31.16], [3.51, 15.66, 31.09]], "largest_force_eV_per_A": 0.037}, "notes_on_the_results": {"warnings": ["Bi₂Se₃O₁₀'s bare levels, and so the dipole, are those of its partly filled plane, and may be far from a real surface's. So may the line-up, where the crystals hardly bond.", "The joined cell has rearranged, moving an atom of O in Bi₂Se₃O₁₀ by 2.4 Å, and another search could end elsewhere.", "Alone, the slab of Bi₂Se₃O₁₀ has rearranged, moving an atom of O by 1.4 Å. Its bare levels are that slab's, and the work is measured against it.", "The comparison with measurements had no search of the whole zone, and took every spin–orbit shift from r²SCAN, so it doesn't test how the edges of Bi₂Se₃O₁₀ are found here."]}, "run_times": ["structure search with the learned potential PET-MAD and D3 (378 atoms): 1,911 s on 16 vCPUs (AMD EPYC).", "r²SCAN+rVV10 potentials and edges of a bulk crystal in our DFT code, 2 runs (6 to 30 atoms): 4 to 12 s each on 16 vCPUs (AMD EPYC).", "HSE06 band edges of a bulk crystal in our DFT code (30 atoms): 10 s on 60 vCPUs (AMD EPYC).", "HSE06 band edges of a bulk crystal in our DFT code (6 atoms): 6 s on 16 vCPUs (AMD EPYC).", "r²SCAN+rVV10 relaxation of a slab in our DFT code, 4 runs (180 to 378 atoms): 157 to 4,092 s each on 16 vCPUs (AMD EPYC, Intel Xeon).", "r²SCAN+rVV10 single point of a slab in our DFT code (378 atoms): 580 s on 60 vCPUs (Intel Xeon).", "r²SCAN+rVV10 single point of a slab in our DFT code, 2 runs (180 to 198 atoms): 189 to 272 s each on 16 vCPUs (AMD EPYC).", "HSE06 band edges of Bi₂Se₃O₁₀, at listed points and over the zone, in our DFT code (30 atoms): 31 s on 16 vCPUs (Intel Xeon).", "HSE06 band edges of Bi₂Se₃O₁₀ over the zone, without and with spin–orbit coupling, each started from r²SCAN, in our DFT code (30 atoms): 659 s on 16 vCPUs (Intel Xeon).", "HSE06 band edges of ZrO₂, at listed points and over the zone, in our DFT code (6 atoms): 6 s on 16 vCPUs (Intel Xeon)."]}